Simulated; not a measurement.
{"property": "nucleation of a metal on a surface: a small cluster, flat against heaped", "metal": "Rh", "atoms": 2, "substrate": "bare rutile TiO₂(110)", "series": ["Rh clusters on bare rutile TiO₂(110), by the number of atoms", "Clusters of 2 atoms on bare rutile TiO₂(110), by the metal", "Clusters of 2 Rh atoms, by the substrate"], "slab": "The slab was cut from the bulk crystal, with 3 trilayers, of which the lowest is held. Its back has split water, which stands in for the crystal below. Its cell has 126 atoms. Binding on this face swings with the number of layers. The slab's highest filled level lies in its lower half, about 0.3 eV inside the upper half's gap.", "method": "Plane-wave PAW DFT, with a dipole correction, a 2×2 k-mesh and 0.03 eV of Gaussian smearing, from which the energies are extrapolated to none. r²SCAN+rVV10 (cutoff 570 eV) chose the structures. PBEsol (510 eV) and rev-vdW-DF2 (510 eV) relaxed those again wherever they give a value, with no wider search. All are on r²SCAN+rVV10's lattice. HSE06+D3(BJ) (510 eV) gives single points on r²SCAN+rVV10's structures. In the DFT code each final energy had a search for lower electronic states with collinear spins, which doesn't try every magnetic order. There is no spin–orbit, zero-point or thermal term, and no vibrations were calculated. The free atom is in each method's lowest state, which needn't be the real atom's.", "search": "The learned potentials PET-MAD-S v1.6.0 and PET-OMat-S v1.0.0 (with D3) and a third one relaxed 350 random, grown and altered starts, and any that split or came within 4.3 Å of its periodic image was dropped. r²SCAN+rVV10 at 450 eV on a 1×1 k-mesh shifted off Γ began to relax 14 of their low structures, and went on with 7, of which 1 had the full settings. A potential also chose some of the relaxations' steps, but every structure here ends on DFT's own forces (at most 0.06 eV/Å, or 0.08 in the other relaxed methods).", "definitions": "A cluster is heaped if an atom sits on top of others, or stands over 1.2 Å above one and clearly further from the slab, so an upright one counts. Any other is called flat, and can be tilted, puckered or even three-dimensional. Either may be a saddle. One under which a bond of the slab has parted counts apart, as reacted. Reactions, alloying and defects weren't searched for. But for their difference, the energies are of the lower of flat and heaped, and a positive binding is a gain.", "known_errors": "This method missed our own marks against measurements. In r²SCAN+rVV10, dimers' binding on metals had a median error of 47% (0.09 eV; always guessing the measured median gives 34%), too strong in 6 of 14, with the right sign in 10 of 11 changes over 0.1 eV. Lone atoms' binding, nearly all on metals, had a median error of 26% (0.53 eV; always guessing the measured median gives 15%), too strong in 21 of 26, with the right sign in 48 of 62 changes over 0.1 eV. Whether the flat cluster of six is the lower gave the observed wetting in 50 of 59 pairs, and wrongly said 'wets' in 9 and 'does not wet' in 0, while guessing that metals alone are wetted gets 50. No nitride, silica or passivated face was among these. A search of twice the effort from another seed, on 25 random pairs of this sort, ended over 0.1 eV lower for 8 of 129 structures and as much higher for 1 (by at most 1.2 eV, or 11% of that one's binding against free atoms). It found 6 forms that the first hadn't, and missed 3. With a denser mesh (and a metal one layer thicker) or a wider sheet, the binding per atom of 12 clusters of four against free atoms moved by at most 0.09 eV (2%). Heaped less flat moved by at most 0.11 eV (10% of its mean size), but for one case whose new search missed the lowest heap, by 2.0 eV.", "energies_eV": {"binding per atom, against lone adatoms": {"r²SCAN+rVV10": 0.63, "PBEsol": 0.82, "rev-vdW-DF2": 0.7, "HSE06+D3(BJ)": 0.51}, "binding of the last atom, against a lone adatom": {"r²SCAN+rVV10": 1.27, "PBEsol": 1.65, "rev-vdW-DF2": 1.41, "HSE06+D3(BJ)": 1.03}, "energy per atom over the bulk metal": {"r²SCAN+rVV10": 2.51, "PBEsol": 2.65, "rev-vdW-DF2": 2.56}, "binding per atom, against free atoms": {"r²SCAN+rVV10": 3.28, "PBEsol": 4.02, "rev-vdW-DF2": 3.55, "HSE06+D3(BJ)": 2.86}}, "agreement_on_the_sign": {"binding per atom, against lone adatoms": "all 4 methods agree"}, "forms_not_found": {"heaped": "Of the heaped structures that r²SCAN+rVV10 followed, 6 became flat."}, "structures_in_r²SCAN+rVV10": {"surface_cell_ang": [[10.97, 0.0], [3.31, 10.46]], "flat": {"shape": "a line", "raised_atoms": 0, "distances_between_neighbours_ang": [2.55], "each_atom's_nearest_in_the_slab_ang": ["O 1.96, O 2.22", "O 1.96, O 2.22"], "heights_over_the_clean_slab's_highest_atom_but_H_ang": [0.53, 0.53], "largest_move_of_a_slab_atom_but_H_ang": 0.23, "bader_charge_e": 0.48, "atoms'_Hirshfeld_moments_muB": [0.0, 0.0], "moment_of_the_cell_muB": 0.0, "highest_filled_and_lowest_empty_level_on_the_mesh_from_the_vacuum_eV": [-5.38, -4.35], "binding_within_the_cluster_lifted_off_and_frozen_eV": 2.09, "binding_of_that_frozen_cluster_to_the_slab_eV": 4.47, "distance_to_its_periodic_image_ang": 8.8, "atoms_from_its_middle_ang": ["Rh 1.14 -0.58 0.00", "Rh -1.14 0.58 0.00"], "nearest_slab_atoms_ang": ["O -0.71 1.08 -1.85", "O 0.71 -1.08 -1.85", "O -3.01 1.64 -0.53", "O 3.01 -1.63 -0.53", "Ti 1.27 0.92 -1.80", "Ti -1.27 -0.92 -1.80", "Ti -1.93 2.70 -1.69", "Ti 1.93 -2.70 -1.68", "O 0.72 -3.46 -0.54", "O -0.72 3.47 -0.55", "O -3.21 -0.80 -1.74", "O 3.21 0.80 -1.75"]}}, "states_in_HSE06+D3(BJ)": {"flat": {"moment_of_the_cell_muB": 0.0, "highest_filled_and_lowest_empty_level_on_the_mesh_from_the_vacuum_eV": [-5.97, -3.92]}, "clean slab": {"band_edges_from_the_vacuum_on_a_2x2_mesh_through_Gamma_eV": [-8.27, -4.88]}}, "lone_adatom": {"binding_against_the_free_atom_eV": {"r²SCAN+rVV10": 2.65, "PBEsol": 3.2, "rev-vdW-DF2": 2.84, "HSE06+D3(BJ)": 2.35}, "in_r²SCAN+rVV10": {"each_atom's_nearest_in_the_slab_ang": ["O 2.12, O 2.14, Ti 2.29"], "heights_over_the_clean_slab's_highest_atom_but_H_ang": [0.61], "largest_move_of_a_slab_atom_but_H_ang": 0.24, "bader_charge_e": 0.39, "atoms'_Hirshfeld_moments_muB": [0.9], "moment_of_the_cell_muB": 1.0, "highest_filled_and_lowest_empty_level_on_the_mesh_from_the_vacuum_eV": [-5.93, -4.59]}}, "free_atom's_unpaired_electrons": {"r²SCAN+rVV10": 3.0, "PBEsol": 3.0, "rev-vdW-DF2": 3.0, "HSE06+D3(BJ)": 3.0}, "bulk_metal_cohesive_energy_eV": {"r²SCAN+rVV10": 5.79, "PBEsol": 6.67, "rev-vdW-DF2": 6.11}, "clean_slab_in_r²SCAN+rVV10": {"band_edges_from_the_vacuum_on_a_2x2_mesh_through_Gamma_eV": [-7.53, -5.3]}, "run_times": ["relaxations with a learned potential, and not DFT, 5 runs (127 to 128 atoms): 2 to 20 s each on one shared H100.", "search for a cluster's structures on the learned potential PET-MAD-S v1.6.0, 2 runs (127 to 128 atoms): 524 to 1,145 s each on 8 vCPUs (AMD EPYC).", "search for a cluster's structures on the learned potential PET-OMat-S v1.0.0, 2 runs (127 to 128 atoms): 406 to 883 s each on 8 vCPUs (AMD EPYC).", "r²SCAN+rVV10 points of a first look at a cluster, in the DFT code, 7 runs (127 to 128 atoms): 150 to 503 s each on 8 vCPUs (AMD EPYC, Intel Xeon).", "r²SCAN+rVV10 points of a first look at a cluster (first steps chosen on PET-MAD-S v1.6.0, corrected to them), in the DFT code, 4 runs (127 to 128 atoms): 230 to 1,256 s each on 8 vCPUs (AMD EPYC, Intel Xeon).", "r²SCAN+rVV10 points of a first look at a cluster (first steps chosen on PET-OMat-S v1.0.0, corrected to them), in the DFT code, 11 runs (127 to 128 atoms): 239 to 1,547 s each on 8 vCPUs (AMD EPYC, Intel Xeon).", "r²SCAN+rVV10 points that relax a cluster (first steps chosen on PET-MAD-S v1.6.0, corrected to them), in the DFT code, 3 runs (127 to 128 atoms): 56 to 2,357 s each on 8 vCPUs (AMD EPYC, Intel Xeon).", "r²SCAN+rVV10 points that relax a cluster (first steps chosen on PET-OMat-S v1.0.0, corrected to them), in the DFT code, 5 runs (128 atoms): 495 to 3,186 s each on 8 vCPUs (AMD EPYC, Intel Xeon).", "r²SCAN+rVV10 points that relax a cluster, with the search for lower states (first steps chosen on PET-MAD-S v1.6.0, corrected to them), in the DFT code (128 atoms): 657 s on 16 vCPUs (AMD EPYC).", "PBEsol points that relax a cluster, with the search for lower states (first steps chosen on PET-MAD-S v1.6.0, corrected to them), in the DFT code (128 atoms): 208 s on 16 vCPUs (AMD EPYC).", "rev-vdW-DF2 points that relax a cluster, with the search for lower states (first steps chosen on PET-MAD-S v1.6.0, corrected to them), in the DFT code (128 atoms): 229 s on 16 vCPUs (AMD EPYC).", "HSE06+D3(BJ) single point of a cluster on its slab, with the search for lower states, in the DFT code, 2 runs (127 to 128 atoms): 63 to 88 s each on one H200.", "r²SCAN+rVV10 single points of a cluster lifted off its slab, with the search for lower states, in the DFT code (2 atoms): 602 s on 8 vCPUs (AMD EPYC).", "r²SCAN+rVV10 relaxation of a clean slab (126 atoms): 274 s on 16 vCPUs (AMD EPYC).", "test of whether clusters break a slab's bonds, on the learned potential PET-MAD-S v1.6.0 (130 atoms): 266 s on 4 vCPUs (AMD EPYC).", "test of whether clusters break a slab's bonds, on the learned potential PET-OMat-S v1.0.0 (130 atoms): 290 s on 4 vCPUs (AMD EPYC).", "drawing of a cluster's random starts, 14 runs (127 to 132 atoms): 2 to 3 s each on 4 vCPUs (AMD EPYC).", "r²SCAN+rVV10 points that relax a cluster, in the DFT code, 2 runs (127 atoms): 227 to 524 s each on 8 vCPUs (Intel Xeon).", "r²SCAN+rVV10 points that relax a cluster, with the search for lower states, in the DFT code (127 atoms): 524 s on 16 vCPUs (AMD EPYC).", "PBEsol relaxation of a clean slab, 2 runs (126 atoms): 44 to 120 s each on 16 vCPUs (AMD EPYC).", "PBEsol points that relax a cluster, with the search for lower states, in the DFT code (127 atoms): 406 s on 16 vCPUs (AMD EPYC).", "rev-vdW-DF2 relaxation of a clean slab, 2 runs (126 atoms): 45 to 141 s each on 16 vCPUs (AMD EPYC).", "rev-vdW-DF2 points that relax a cluster, with the search for lower states, in the DFT code (127 atoms): 329 s on 16 vCPUs (AMD EPYC).", "r²SCAN+rVV10 single point of a clean slab, with the search for lower states, in the DFT code (126 atoms): 204 s on 16 vCPUs (AMD EPYC).", "r²SCAN+rVV10 states of a free atom in the DFT code (1 atoms): 56 s on 8 vCPUs (AMD EPYC).", "r²SCAN+rVV10 relaxation of a bulk metal in the DFT code (1 atoms): 12 s on 8 vCPUs (AMD EPYC).", "r²SCAN+rVV10 single point of a clean slab, for its band edges, in the DFT code (126 atoms): 11 s on one H200.", "PBEsol single point of a clean slab, with the search for lower states, in the DFT code (126 atoms): 107 s on 16 vCPUs (AMD EPYC).", "PBEsol states of a free atom in the DFT code (1 atoms): 18 s on 8 vCPUs (AMD EPYC).", "PBEsol relaxation of a bulk metal in the DFT code (1 atoms): 8 s on 8 vCPUs (AMD EPYC).", "rev-vdW-DF2 single point of a clean slab, with the search for lower states, in the DFT code (126 atoms): 108 s on 16 vCPUs (AMD EPYC).", "rev-vdW-DF2 states of a free atom in the DFT code (1 atoms): 38 s on 8 vCPUs (AMD EPYC).", "rev-vdW-DF2 relaxation of a bulk metal in the DFT code (1 atoms): 8 s on 8 vCPUs (AMD EPYC).", "HSE06+D3(BJ) single point of a clean slab, with the search for lower states, in the DFT code (126 atoms): 60 s on one H200.", "HSE06+D3(BJ) states of a free atom in the DFT code (1 atoms): 57 s on 8 vCPUs (AMD EPYC).", "HSE06+D3(BJ) single point of a clean slab, for its band edges, in the DFT code (126 atoms): 9 s on one H200."]}